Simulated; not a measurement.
{"title": "Electromigration barriers: the Cu vacancy in Cu", "crystal": {"formula": "Cu", "structure": "fcc", "space group": "Fm-3m (225)", "r²SCAN conventional cell's edges in Å, and its angles": [3.576, 3.576, 3.576, 90.0, 90.0, 90.0]}, "method": "Plane-wave PAW DFT in our DFT code, in a periodic cell of 108 sites, at the perfect crystal's lattice at 0 K, with no spin–orbit coupling or zero-point energy. The learned potential PET-MAD proposed the starting structures, and gives none of the values. Structures and vibrations are r²SCAN's, without spin, with 0.25 eV of Gaussian smearing and k-points about 0.21 Å⁻¹ apart. Energies are single points on an interpolated mesh that is three times as fine, extrapolated from 0.15 eV of smearing to none, each with a search for lower electronic and magnetic states at 0.41 Å⁻¹. PBEsol and RPBE take those structures, scaled to their own volumes of the crystal. The smooth cutoff's middle is 450 eV in r²SCAN and 360 eV in the others. Each energy is corrected to zero pressure, by r²SCAN's stress and bulk modulus.", "lab_check": "This method missed its lab check. The main method differed from the measured values of 12 energies of vacancies' formation and migration by 12% on average; 5 elements' activation energies of self-diffusion by 3% on average; 5 elements' diffusion coefficients at high temperatures by a factor of 6.9 on average (all too low); 7 tracers' activation energies in compounds by 27% on average (5 too high); and 4 tracers' diffusion coefficients in compounds by a factor of 110 on average (all too low). Those are in Al, Co, Cu, Mo, MoSi2, Ni2Si, Ni3Al, NiAl, TiAl and W, and we found no firm value for Ru, Rh or Ir. Only the compounds' tracers were outside our limits. Compounds were taken as exactly stoichiometric, though a slight excess of one element can move their energies by more than these misses.", "our_tests": "In r²SCAN, in five or six crystals of high symmetry, cells of over twice the size moved 24 single defects' formation energies by 2% on average (0.13 eV at most), and 10 vacancies' barriers by 2% (0.08 eV). One of those cells' 9 searches for an interstitial missed its lowest form, by 0.2 eV. Denser k-points moved such energies by under 1% on average, and prefactors by up to threefold. A second search, on another potential, repeated 20 of 20 defects' barriers, and VASP's single points differed on 13 by under 1% on average (0.04 eV at most). A search can still miss a lower form or route. ", "about": "As this defect travels it carries 1 Cu atom the other way. A migration barrier is the highest saddle of the lowest route found on which the defect advances without end, over the lowest form that has the same atoms, which needn't lie on that route. How much it carries depends on its number too, so the activation energy adds its formation energy, with atoms taken from or given to the bulk. Rates are from classical harmonic transition-state theory, with the forms in equilibrium with each other, and are poor for barriers under about 0.15 eV. All methods use r²SCAN's vibrations of all the free atoms, in which any mode under 1.0 THz counts as that, but for a saddle's unstable one. Diffusion is that of a walk on the listed hops. A hop with no prefactor of its own takes that of r²SCAN's limiting one, and a form with no vibrations of its own takes the entropy of r²SCAN's lowest. The walk's count of parallel paths can be threefold off. The temperatures stand for a working chip, an accelerated test and the hottest step in making its wiring, at zero pressure. The current's force isn't calculated here. Lengths are in Å, volumes in Å³, charges in e and moments in μB. Bader charges are rough, and are left out where the program found their basins unstable.", "search": {"about": "The potential tried hops of near atoms into an empty site, and of two in a chain where one alone fell back. The defect had to stay within about 5 Å across, with at most three further misplaced atoms or empty sites. It sought no saddle over 7 eV. r²SCAN screened the likely hops by single points, and refined the lowest routes by climbing-image elastic bands.", "on the potential": {"forms": 1, "elastic bands": 2}, "in r²SCAN": {"single points": 3, "relaxations": 1, "elastic bands": 1}}, "formation energy of its lowest form, eV": {"r²SCAN": 1.15, "PBEsol": 1.25, "RPBE": 0.99, "spread": "0.26 eV, or 23% of their mean size"}, "supercell": [[-10.727, 0.0, 0.0], [0.0, 0.0, -10.727], [0.0, -10.727, 0.0]], "perfect crystal, in r²SCAN": {"Cu": {"mean Bader volume": 11.4}}, "forms, with energies over each method's lowest": [{"form": 1, "energy, eV": {"r²SCAN": 0.0, "PBEsol": 0.0, "RPBE": 0.0}, "in r²SCAN": {"parts": [{"part": "Cu vacancy", "neighbours": {"Cu": "12 at 2.50"}, "neighbours in the perfect cell": {"Cu": "12 at 2.53"}}], "structure": {"elements, in order": "Cu107", "positions": [[-3.5635, -8.9392, -8.9392], [-1.7683, -7.1716, -8.9388], [-0.0002, -5.376, -8.9389], [-1.7679, -8.9393, -7.1712], [-0.0003, -7.1718, -7.1716], [0.0001, -8.9393, -5.3758], [-7.1638, -8.9394, -8.9391], [-5.3635, -7.1557, -8.9392], [-3.5736, -5.3658, -8.9392], [-1.7833, -3.5756, -8.939], [0.0003, -1.7755, -8.9392], [-5.3636, -8.9392, -7.1557], [-3.5674, -7.1576, -7.1572], [-1.7819, -5.3719, -7.1574], [-0.0001, -3.5756, -7.1558], [-3.5736, -8.9392, -5.3655], [-1.7818, -7.1573, -5.3718], [-0.0001, -5.3656, -5.3658], [-1.7835, -8.9391, -3.5756], [-0.0001, -7.1556, -3.5758], [0.0, -8.9389, -1.7755], [-8.9595, -7.1716, -8.939], [-7.1535, -5.3656, -8.9392], [-5.3635, -3.5757, -8.9391], [-3.5734, -1.7856, -8.9391], [-1.7673, 0.0203, -8.9395], [-8.9592, -8.9391, -7.1711], [-7.1594, -7.1574, -7.1575], [-5.3636, -5.3673, -7.1537], [-3.5718, -3.5755, -7.154], [-1.7816, -1.7793, -7.1573], [0.0002, 0.0207, -7.1723], [-7.1535, -8.939, -5.3656], [-5.3635, -7.1538, -5.3671], [-3.5721, -5.3669, -5.3672], [-1.7854, -3.5755, -5.3674], [0.0, -1.7856, -5.3655], [-5.3637, -8.9392, -3.5755], [-3.572, -7.1537, -3.5756], [-1.7854, -5.3671, -3.5757], [0.0002, -3.5757, -3.5759], [-3.5736, -8.9391, -1.7856], [-1.7818, -7.1573, -1.7796], [0.0001, -5.3655, -1.7857], [-1.7677, -8.9391, 0.0201], [-0.0004, -7.1715, 0.0201], [-8.9435, -3.5756, -8.9391], [-7.1533, -1.7857, -8.9392], [-5.3635, 0.0043, -8.9392], [-8.9453, -5.372, -7.1574], [-7.1551, -3.5756, -7.1537], [-5.3634, -1.784, -7.1538], [-3.5674, 0.0061, -7.1574], [-8.9453, -7.1573, -5.372], [-7.1551, -5.3673, -5.3671], [-5.3636, -3.5754, -5.3653], [-3.572, -1.784, -5.3673], [-1.7818, 0.0061, -5.3718], [-8.9436, -8.939, -3.5756], [-7.1552, -7.1538, -3.5754], [-5.3634, -5.3651, -3.5756], [-3.5738, -3.5754, -3.5757], [-1.7853, -1.7839, -3.5757], [0.0, 0.0045, -3.5756], [-7.1535, -8.9392, -1.7855], [-5.3636, -7.1537, -1.7839], [-3.5719, -5.3671, -1.784], [-1.7851, -3.5757, -1.7841], [0.0001, -1.7858, -1.7858], [-5.3636, -8.9393, 0.0043], [-3.5673, -7.1575, 0.0061], [-1.7817, -5.3719, 0.0062], [0.0001, -3.5757, 0.0045], [-8.9593, 0.0203, -8.9389], [-8.9452, -1.7794, -7.1574], [-7.1596, 0.0061, -7.1574], [-8.9415, -3.5758, -5.3674], [-7.1551, -1.784, -5.3672], [-5.3636, 0.0026, -5.3672], [-8.9415, -5.3673, -3.5756], [-7.153, -3.5757, -3.5756], [-5.3636, -1.7859, -3.5756], [-3.5719, 0.0024, -3.5755], [-8.9454, -7.1574, -1.7795], [-7.1552, -5.3673, -1.784], [-5.3634, -3.5757, -1.7861], [-3.5718, -1.7842, -1.7842], [-1.7815, 0.0061, -1.7794], [-8.9594, -8.9392, 0.0201], [-7.1598, -7.1575, 0.0062], [-5.3635, -5.3673, 0.0025], [-3.5717, -3.5757, 0.0026], [-1.7816, -1.7795, 0.0059], [0.0003, 0.0206, 0.0202], [-8.9452, 0.0062, -5.3718], [-8.9415, -1.7842, -3.5758], [-7.1553, 0.0026, -3.5756], [-8.9416, -3.5756, -1.784], [-7.1551, -1.784, -1.784], [-5.3636, 0.0023, -1.7839], [-8.9454, -5.3718, 0.0062], [-7.155, -3.5756, 0.0024], [-5.3633, -1.7841, 0.0024], [-3.5672, 0.006, 0.0059], [-8.9453, 0.0062, -1.7794], [-8.9454, -1.7794, 0.0061], [-7.1598, 0.006, 0.0062]]}}}], "hops, with energies likewise": [{"hop": 1, "from form": 1, "to form": 1, "moves": ["Cu goes 2.47 Å along about ⟨1-10⟩, from Cu's site to Cu's site"], "saddle, eV": {"r²SCAN": 0.81, "PBEsol": 0.82, "RPBE": 0.69}, "r²SCAN Vineyard prefactor from form 1, THz": 6.3}], "directions": {"in any direction": {"the hops in one period of r²SCAN's route, each in some orientation and sense": [1], "limiting hop": {"r²SCAN": 1, "PBEsol": 1, "RPBE": 1}, "migration barrier, eV": {"r²SCAN": 0.81, "PBEsol": 0.82, "RPBE": 0.69, "spread": "0.13 eV, or 16% of their mean size"}, "activation energy, with its formation, eV": {"r²SCAN": 1.96, "PBEsol": 2.07, "RPBE": 1.68, "spread": "0.39 eV, or 20% of their mean size"}, "r²SCAN migration volume": 1.8, "r²SCAN barrier in the fixed cell, with the structures' own k-points and smearing, eV": {"our DFT code": 0.81, "VASP's single points on our DFT code's structures": 0.8}, "rates": {"r²SCAN unstable mode, i THz": 2.9, "r²SCAN Vineyard prefactor from form 1, in the fixed cell, THz": 6.3, "prefactor with thermal expansion, as used, THz": 17.0, "log10 of the passages over one such saddle each way, per second, over the number of defects in the lowest form": {"100 °C": {"r²SCAN": 2.3, "PBEsol": 2.2, "RPBE": 3.9, "spread": 1.7}, "300 °C": {"r²SCAN": 6.1, "PBEsol": 6.0, "RPBE": 7.1, "spread": 1.1}, "400 °C": {"r²SCAN": 7.2, "PBEsol": 7.1, "RPBE": 8.0, "spread": 0.9}}}, "log10 of the defect's own diffusion coefficient at 300 °C, in cm²/s": {"r²SCAN": -8.8, "PBEsol": -8.9, "RPBE": -7.8}, "limiting saddle, in r²SCAN": {"moving atoms": [{"element": "Cu", "off the straight line": 0.0, "neighbours": {"Cu": "4 at 2.34, 4 at 2.72"}, "Bader charge": 0.08, "Bader volume": 13.4}], "structure": {"elements, in order": "Cu107", "positions": [[-3.4785, -8.8888, -8.9393], [-0.8941, -8.0455, -8.9391], [-0.0504, -5.4609, -8.9392], [-1.8156, -8.9668, -7.0015], [0.0277, -7.1239, -7.0017], [0.0143, -8.9533, -5.3226], [-7.1722, -8.929, -8.9391], [-5.3425, -7.1614, -8.9392], [-3.5408, -5.3982, -8.9391], [-1.7776, -3.5967, -8.9391], [-0.0102, -1.7667, -8.9391], [-5.3447, -8.9312, -7.1697], [-3.5405, -7.159, -7.1578], [-1.78, -5.3988, -7.1579], [-0.0079, -3.5944, -7.1697], [-3.6084, -8.9435, -5.3292], [-1.8021, -7.137, -5.3226], [0.0043, -5.3308, -5.3293], [-1.7968, -8.9481, -3.5756], [0.009, -7.1424, -3.5757], [0.0143, -8.9534, -1.8287], [-9.0364, -7.2019, -8.939], [-7.1672, -5.3855, -8.9392], [-5.3567, -3.5824, -8.9392], [-3.5535, -1.772, -8.9391], [-1.7376, 0.0973, -8.939], [-8.9742, -8.9315, -7.1578], [-7.1701, -7.1592, -7.1697], [-5.3539, -5.3768, -7.1705], [-3.5622, -3.5853, -7.1705], [-1.7799, -1.769, -7.1697], [-0.0077, 0.0354, -7.1579], [-7.1465, -8.9417, -5.3793], [-5.3682, -7.1486, -5.3793], [-3.5781, -5.361, -5.375], [-1.7904, -3.5709, -5.3793], [0.0026, -1.7925, -5.3793], [-5.3872, -8.9448, -3.5757], [-3.6, -7.1404, -3.5756], [-1.7986, -5.3392, -3.5757], [0.0056, -3.552, -3.5757], [-3.6085, -8.9435, -1.822], [-1.8021, -7.137, -1.8287], [0.0043, -5.3309, -1.822], [-1.8156, -8.9668, -0.1497], [0.0276, -7.1238, -0.1496], [-8.9614, -3.5915, -8.9391], [-7.1581, -1.7811, -8.9391], [-5.3476, 0.022, -8.9391], [-8.9475, -5.3718, -7.1566], [-7.155, -3.5793, -7.1717], [-5.3598, -1.7842, -7.1716], [-3.5673, 0.0084, -7.1565], [-8.9063, -7.1469, -5.3293], [-7.1434, -5.358, -5.379], [-5.3632, -3.576, -5.3832], [-3.5811, -1.7958, -5.3789], [-1.7923, -0.0327, -5.3293], [-8.9148, -8.95, -3.5757], [-7.1276, -7.1455, -3.5756], [-5.3655, -5.3534, -3.5756], [-3.5855, -3.5737, -3.5756], [-1.7934, -1.8115, -3.5757], [0.0108, -0.0243, -3.5757], [-7.1466, -8.9417, -1.772], [-5.3682, -7.1486, -1.772], [-3.578, -5.3609, -1.7762], [-1.7903, -3.5709, -1.772], [0.0025, -1.7924, -1.772], [-5.3447, -8.9312, 0.0184], [-3.5404, -7.1589, 0.0065], [-1.78, -5.3988, 0.0066], [-0.008, -3.5944, 0.0184], [-8.9739, 0.035, -8.9391], [-8.9526, -1.7781, -7.1706], [-7.1608, 0.0134, -7.1705], [-8.9338, -3.5677, -5.379], [-7.1516, -1.7876, -5.3832], [-5.3714, -0.0055, -5.3789], [-8.9187, -5.3429, -3.5757], [-7.1447, -3.5689, -3.5756], [-5.3703, -1.7947, -3.5756], [-3.5963, -0.0206, -3.5756], [-8.9064, -7.1469, -1.822], [-7.1435, -5.358, -1.7723], [-5.3632, -3.5759, -1.768], [-3.581, -1.7958, -1.7724], [-1.7923, -0.0327, -1.8221], [-8.9742, -8.9314, 0.0065], [-7.1701, -7.1592, 0.0184], [-5.3539, -5.3768, 0.0193], [-3.5621, -3.5852, 0.0192], [-1.7799, -1.7689, 0.0184], [-0.0077, 0.0354, 0.0066], [-8.9366, -0.0025, -5.375], [-8.9293, -1.7899, -3.5756], [-7.1493, -0.01, -3.5756], [-8.9339, -3.5677, -1.7723], [-7.1517, -1.7876, -1.768], [-5.3714, -0.0055, -1.7724], [-8.9476, -5.3719, 0.0054], [-7.1551, -3.5793, 0.0204], [-5.3598, -1.7842, 0.0203], [-3.5674, 0.0083, 0.0052], [-8.9367, -0.0024, -1.7762], [-8.9526, -1.7781, 0.0193], [-7.1609, 0.0134, 0.0192]]}}}}, "repeated in a cell of 256 sites, with no vibrations": {"formation energy, eV": {"r²SCAN": 1.17, "PBEsol": 1.26, "RPBE": 1.01}, "migration barrier, eV": {"in any direction": {"r²SCAN": 0.81, "PBEsol": 0.82, "RPBE": 0.69}}}, "run_times": ["r²SCAN relaxation of the crystal, and its stresses in each functional, in our DFT code (1 atoms): 13 s on 16 vCPUs (AMD EPYC).", "r²SCAN relaxation in our DFT code, 4 runs (107 to 256 atoms): 10 to 13 s each on one H200.", "r²SCAN single point, with a search for lower electronic states, in our DFT code, 6 runs (107 to 256 atoms): 18 to 37 s each on one H200.", "PBEsol single point, with a search for lower electronic states, in our DFT code, 6 runs (107 to 256 atoms): 13 to 23 s each on one H200.", "RPBE single point, with a search for lower electronic states, in our DFT code, 6 runs (107 to 256 atoms): 15 to 22 s each on one H200.", "r²SCAN vibrations in our DFT code, 4 runs (107 to 108 atoms): 12 to 216 s each on one H200.", "search for forms and paths on a learned potential, 2 runs (107 to 255 atoms): 76 to 200 s each on 16 vCPUs (AMD EPYC).", "r²SCAN single points on proposed structures in our DFT code, 2 runs (107 to 255 atoms): 15 to 20 s each on one H200.", "r²SCAN climbing-image elastic band in our DFT code, 2 runs (107 to 255 atoms): 27 to 61 s each on one H200."]}